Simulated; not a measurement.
{"formula": "ScTaIr6", "space_group": "P4/mmm", "property": "Bader charges", "method": {"name": "r²SCAN, with Bader's analysis of the density", "program": "our DFT code", "known_error": "In our tests on over 100 crystals, our DFT code's and VASP's mean charges of an element differed by 0.01 e in the median, and by about 0.3 e at most, in perchlorates, where our DFT code's match a calculation with all the electrons."}, "notes": ["Sites are numbered by element in the order of the structure's list, and are given only where an element's atoms differ by 0.05 e or more.", "A Bader charge is not an oxidation state: in a salt it's usually smaller, and in an alloy it also counts how the atoms share the space.", "Our own script averages the atoms' charges, and gives any maximum of the density on a bond between two like atoms of a non-metal or metalloid to those atoms.", "Electrons between the atoms, as in an electride, count as an atom's unless the density has a maximum there.", "The values leave out spin–orbit coupling."], "values": {"mean_charges_e": {"Sc": 1.64, "Ta": 1.8, "Ir": -0.57}, "charges_of_unlike_sites_e": {"Ir1": -0.59, "Ir2": -0.54, "Ir3": -0.58}, "mean_basin_volumes_Å3": {"Sc": 8.7, "Ta": 11.0, "Ir": 16.6}}, "structure": {"cell": {"a": 3.911, "c": 7.804}, "sites": [["Sc", "1a", 0, 0, 0], ["Ta", "1b", 0, 0, 0.5], ["Ir", "1c", 0.5, 0.5, 0], ["Ir", "1d", 0.5, 0.5, 0.5], ["Ir", "4i", 0, 0.5, 0.2556]], "relaxed_in": "r²SCAN", "starting_structure": "a guess, made by putting other elements into another crystal's structure, and relaxing or resizing it with learned potentials"}, "ground_state": {"method": "r²SCAN", "program": "our DFT code", "energy_above_hull_meV_per_atom": 0, "magnetic_order": "none"}, "run_times": {"this_property": ["Our DFT code, r²SCAN single point with Bader charges (8 atoms, 810 k-points): 25 s on 4 vCPUs (AMD EPYC)."]}}